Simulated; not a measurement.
{"series": "Wet etching by HF with H₃O⁺, with 3 further water molecules: Si–GeH₃, with H or OH on the centre", "what_changes": "the number of OH groups on the centre", "about": "These values are gathered from the members' own records, and the series may have further members that aren't given here. A pair of members is compared in the methods that have both. The methods disagree on it if two put it in opposite orders, each by more than any stated margin, and it's otherwise too close to tell if one is within that margin. Signs are counted likewise. A percentage is null where the mean size is within the margin. Agreement between methods doesn't show that they're right.", "quantities": [{"quantity": "the free-energy barrier at 25 °C, in kJ/mol, as the largest rise from the separate reactants, their complex or an intermediate", "methods_and_checks": ["Each cluster is a free molecule, whose name gives the bond that breaks after a dash, or as atoms 1 and 2 of its SMILES, and one step's rate isn't a film's etch rate. The functionals' values are def2-TZVPD single points by PySCF 2.15.1, in SMD water unless another continuum is named, on B3LYP-D4's structures, which a learned potential proposed, and with B3LYP-D4's vibrations. Any CCSD(T) is Psi4 1.11's DLPNO, with MP2's correction to the basis limit and ωB97M-V's solvation. The separate reactants are the cluster alone, and the etchant with its waters, each at 1 mol/L but for water, which is pure. Every method's barrier is along the path whose top is the lowest found by ωB97M-V, though it may start from a minimum beside that path, and every method's highest free energy is on that same path, which needn't be the lowest by the other methods. These calculations missed their check against measurements. ωB97M-V's barriers are 13 kJ/mol (17%) off on average for molecules in water, and order 49 of 53 clearly different pairs rightly, but its differences are about as far off as the measured ones are large. Against films' etch rates it's 27 kJ/mol (30%) off for Si, Ge and their compounds, and 44 (54%) too low for metals' oxides. It orders only 24 of 35 clear pairs of films rightly, and wrongly makes nitride faster than silica in dilute HF, and Ge slower than Si in H₂O₂.", "The etchant's parts start together, and the cost of bringing them together from a dilute bath is left out."], "members": [{"member": "SiH₃–GeH₃", "note": "Direct. Its zero leaves out the coming together of HF and H₃O⁺ from a dilute bath, whose free energy is +21 kJ/mol by ωB97M-V at 1 mol/L, from three waters round each.", "ωB97M-V": 118.6, "PBE0-D3(BJ)": 121.5, "r²SCAN-D4": 118.2, "LC-ωPBE-D3(BJ)": 133.8, "CCSD(T)": 127.3, "ωB97M-V in C-PCM": 142.0}, {"member": "SiH₂(OH)–GeH₃", "note": "Associative. Its zero leaves out the coming together of HF and H₃O⁺ from a dilute bath, whose free energy is +21 kJ/mol by ωB97M-V at 1 mol/L, from three waters round each.", "ωB97M-V": 83.8, "PBE0-D3(BJ)": 89.6, "r²SCAN-D4": 84.8, "LC-ωPBE-D3(BJ)": 103.6, "ωB97M-V in C-PCM": 103.8}, {"member": "SiH(OH)₂–GeH₃", "note": "Associative. Its zero leaves out the coming together of HF and H₃O⁺ from a dilute bath, whose free energy is +21 kJ/mol by ωB97M-V at 1 mol/L, from three waters round each.", "ωB97M-V": 73.9, "PBE0-D3(BJ)": 79.3, "r²SCAN-D4": 75.3, "LC-ωPBE-D3(BJ)": 97.2, "ωB97M-V in C-PCM": 90.3}, {"member": "Si(OH)₃–GeH₃", "note": "Associative. Its zero leaves out the coming together of HF and H₃O⁺ from a dilute bath, whose free energy is +21 kJ/mol by ωB97M-V at 1 mol/L, from three waters round each.", "ωB97M-V": 73.0, "PBE0-D3(BJ)": 78.3, "r²SCAN-D4": 74.3, "LC-ωPBE-D3(BJ)": 96.6, "ωB97M-V in C-PCM": 90.9}], "agreement": {"margin": 4.0, "all methods": {"on_each_member's_sign": {"agree": 4, "disagree": 0}, "on_each_pair's_order": {"agree": 5, "disagree": 0, "too_close_to_tell": 1}}, "PBE0-D3(BJ) against ωB97M-V": {"on_each_member's_sign": {"agree": 4, "disagree": 0}, "on_each_pair's_order": {"agree": 5, "disagree": 0, "too_close_to_tell": 1}, "mean_difference": 4.85, "mean_absolute_difference_as_percent_of_the_mean_size": 5.6, "mean_absolute_difference_in_changes_between_members_as_percent_of_their_mean_size": 6.0}, "r²SCAN-D4 against ωB97M-V": {"on_each_member's_sign": {"agree": 4, "disagree": 0}, "on_each_pair's_order": {"agree": 5, "disagree": 0, "too_close_to_tell": 1}, "mean_difference": 0.825, "mean_absolute_difference_as_percent_of_the_mean_size": 1.2, "mean_absolute_difference_in_changes_between_members_as_percent_of_their_mean_size": 3.9}, "LC-ωPBE-D3(BJ) against ωB97M-V": {"on_each_member's_sign": {"agree": 4, "disagree": 0}, "on_each_pair's_order": {"agree": 5, "disagree": 0, "too_close_to_tell": 1}, "mean_difference": 20.5, "mean_absolute_difference_as_percent_of_the_mean_size": 23.4, "mean_absolute_difference_in_changes_between_members_as_percent_of_their_mean_size": 19.6}, "ωB97M-V in C-PCM against ωB97M-V": {"on_each_member's_sign": {"agree": 4, "disagree": 0}, "on_each_pair's_order": {"agree": 5, "disagree": 0, "too_close_to_tell": 1}, "mean_difference": 19.4, "mean_absolute_difference_as_percent_of_the_mean_size": 22.2, "mean_absolute_difference_in_changes_between_members_as_percent_of_their_mean_size": 15.7}}}, {"quantity": "the path's highest free energy above the separate reactants at 25 °C, in kJ/mol", "methods_and_checks": ["Each cluster is a free molecule, whose name gives the bond that breaks after a dash, or as atoms 1 and 2 of its SMILES, and one step's rate isn't a film's etch rate. The functionals' values are def2-TZVPD single points by PySCF 2.15.1, in SMD water unless another continuum is named, on B3LYP-D4's structures, which a learned potential proposed, and with B3LYP-D4's vibrations. Any CCSD(T) is Psi4 1.11's DLPNO, with MP2's correction to the basis limit and ωB97M-V's solvation. The separate reactants are the cluster alone, and the etchant with its waters, each at 1 mol/L but for water, which is pure. Every method's barrier is along the path whose top is the lowest found by ωB97M-V, though it may start from a minimum beside that path, and every method's highest free energy is on that same path, which needn't be the lowest by the other methods. These calculations missed their check against measurements. ωB97M-V's barriers are 13 kJ/mol (17%) off on average for molecules in water, and order 49 of 53 clearly different pairs rightly, but its differences are about as far off as the measured ones are large. Against films' etch rates it's 27 kJ/mol (30%) off for Si, Ge and their compounds, and 44 (54%) too low for metals' oxides. It orders only 24 of 35 clear pairs of films rightly, and wrongly makes nitride faster than silica in dilute HF, and Ge slower than Si in H₂O₂.", "The etchant's parts start together, and the cost of bringing them together from a dilute bath is left out."], "members": [{"member": "SiH₃–GeH₃", "ωB97M-V": 118.6, "PBE0-D3(BJ)": 121.5, "r²SCAN-D4": 118.2, "LC-ωPBE-D3(BJ)": 133.8, "CCSD(T)": 127.3, "ωB97M-V in C-PCM": 142.0}, {"member": "SiH₂(OH)–GeH₃", "ωB97M-V": 83.8, "PBE0-D3(BJ)": 89.6, "r²SCAN-D4": 84.8, "LC-ωPBE-D3(BJ)": 103.6, "ωB97M-V in C-PCM": 103.8}, {"member": "SiH(OH)₂–GeH₃", "ωB97M-V": 73.9, "PBE0-D3(BJ)": 79.3, "r²SCAN-D4": 75.3, "LC-ωPBE-D3(BJ)": 97.2, "ωB97M-V in C-PCM": 90.3}, {"member": "Si(OH)₃–GeH₃", "ωB97M-V": 73.0, "PBE0-D3(BJ)": 78.3, "r²SCAN-D4": 74.3, "LC-ωPBE-D3(BJ)": 96.6, "ωB97M-V in C-PCM": 90.9}], "agreement": {"margin": 4.0, "all methods": {"on_each_member's_sign": {"agree": 4, "disagree": 0}, "on_each_pair's_order": {"agree": 5, "disagree": 0, "too_close_to_tell": 1}}, "PBE0-D3(BJ) against ωB97M-V": {"on_each_member's_sign": {"agree": 4, "disagree": 0}, "on_each_pair's_order": {"agree": 5, "disagree": 0, "too_close_to_tell": 1}, "mean_difference": 4.85, "mean_absolute_difference_as_percent_of_the_mean_size": 5.6, "mean_absolute_difference_in_changes_between_members_as_percent_of_their_mean_size": 6.0}, "r²SCAN-D4 against ωB97M-V": {"on_each_member's_sign": {"agree": 4, "disagree": 0}, "on_each_pair's_order": {"agree": 5, "disagree": 0, "too_close_to_tell": 1}, "mean_difference": 0.825, "mean_absolute_difference_as_percent_of_the_mean_size": 1.2, "mean_absolute_difference_in_changes_between_members_as_percent_of_their_mean_size": 3.9}, "LC-ωPBE-D3(BJ) against ωB97M-V": {"on_each_member's_sign": {"agree": 4, "disagree": 0}, "on_each_pair's_order": {"agree": 5, "disagree": 0, "too_close_to_tell": 1}, "mean_difference": 20.5, "mean_absolute_difference_as_percent_of_the_mean_size": 23.4, "mean_absolute_difference_in_changes_between_members_as_percent_of_their_mean_size": 19.6}, "ωB97M-V in C-PCM against ωB97M-V": {"on_each_member's_sign": {"agree": 4, "disagree": 0}, "on_each_pair's_order": {"agree": 5, "disagree": 0, "too_close_to_tell": 1}, "mean_difference": 19.4, "mean_absolute_difference_as_percent_of_the_mean_size": 22.2, "mean_absolute_difference_in_changes_between_members_as_percent_of_their_mean_size": 15.7}}}]}